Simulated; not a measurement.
{"formula": "FrAsP2O8", "space_group": "P-3", "property": "effective masses", "method": {"name": "r²SCAN without spin–orbit coupling or phonons, as the bare bands' conductivity masses, averaged over each edge's carriers at 300 K", "program": "The DFT code and BoltzTraP2 26.3.1"}, "notes": ["A carrier's mass is the harmonic mean over directions.", "The distance to the next band is the least at one k-point, among the states within 0.1 eV of the edge.", "A density-of-states mass gives the effective density of states at 300 K, and can lie under the conductivity mass where a band isn't parabolic.", "Spin–orbit coupling on its heavy atoms can change the masses markedly.", "The remaining notes are on the crystal's structure and ground state.", "Nearly all the compounds of Fr from which the hull is built are copies of like elements' compounds, so a missing competing phase is likelier than usual.", "The gap in r²SCAN is typically 20 to 30% too narrow, by our tests."], "caution": "Some of these results are doubtful; see the notes after them.", "values": {"electron_mass_mₑ": 1.3, "electron_masses_by_direction_mₑ": {"in the ab plane": 1.2, "along c": 1.8}, "electron_density_of_states_mass_mₑ": 1.2, "effective_density_of_conduction_states_at_300_K_per_cm3": 3.2e+19, "conduction_bottom_at": "Γ", "distance_to_the_next_conduction_band_eV": 2.55, "hole_mass_mₑ": 4.1, "hole_masses_by_direction_mₑ": {"in the ab plane": 5.8, "along c": 2.5}, "hole_density_of_states_mass_mₑ": 7.8, "effective_density_of_valence_states_at_300_K_per_cm3": 5.4e+20, "valence_top_at": "A", "distance_to_the_next_valence_band_eV": 0.0}, "structure": {"cell": {"a": 4.673, "c": 9.487}, "sites": [["Fr", "1a", 0, 0, 0], ["As", "1b", 0, 0, 0.5], ["P", "2d", "1/3", "2/3", 0.3283], ["O", "2d", "1/3", "2/3", 0.1723], ["O", "6g", 0.0457, 0.3341, 0.3871]], "relaxed_in": "r²SCAN", "starting_structure": "a guess, made by putting other elements into another crystal's structure, with its cell estimated from like compounds, by learned potentials and a fit to DFT's volumes"}, "ground_state": {"method": "r²SCAN", "program": "dft", "energy_above_hull_meV_per_atom": 0, "magnetic_order": "none"}, "notes_on_the_results": {"notes": ["Two bands meet at the valence top, to within 5 meV."], "on_the_method": {"known_error": "We have no test on bands as narrow as its holes', whose masses depend strongly on the functional, and whose real carriers often hop as small polarons, while in our tests the electrons' masses of 12 semiconductors were 8% off HSE06's."}}, "run_times": {"this_property": ["r²SCAN single point with band energies, 2 runs (12 atoms, 75 k-points): 7 s (bands at 4 k-points) and 14 s (bands at 68 k-points) on 4 vCPUs (Intel Xeon).", "r²SCAN single point with band energies, 3 runs (12 atoms, 75 k-points): from 17 s (bands at 305 k-points) to 30 s (bands at 320 k-points) on 16 vCPUs (Intel Xeon), summing to 75 s.", "BoltzTraP2, band interpolation and Boltzmann transport (12 atoms, 5 bands, 341 irreducible k-points): 7 s on 4 vCPUs (AMD EPYC).", "Together these used 22 vCPU-minutes."]}}